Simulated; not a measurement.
{"material": "I4₁/a HfGeO₄(001) on Pnma AgTe(010)", "family": "junctions of semiconductors and insulators", "design": {"substrate": "AgTe", "film": "HfGeO4", "fit": 1}, "method": "Our DFT code. r²SCAN+rVV10 with PAW at 480 eV and a dipole correction, on two stoichiometric slabs that meet at one interface, in vacuum. A metal's slab is about 12 Å thick, and another's about 18 to 22 Å, or less in the densest crystals. The learned potential PET-MAD, with D3, thins the strained film, relaxes each slab's far face, and searches the placings of a few stored endings. It moves a magnetic metal, and some other magnets, only as a whole, and those thin as a usual metal does. For up to three pairs of endings, DFT then relaxes up to 6 Å on each side of the interface, with the rest of the film rigid, and the same atoms of each slab alone. The values are those of the pair with the highest work of separation less the cost of its two cuts, which is the potential's less what the bare slabs gain in DFT. Band edges are the unstrained bulk crystals' in HSE06, plus spin–orbit shifts from r²SCAN in VASP where an element is as heavy as Cu (in a magnet, only with Se, Br, Te or I). They are lined up by the atoms' potentials in each slab's middle, and followed to the interface along any field there. Where a metal's carriers enter r²SCAN's own bands, they are read just behind the relaxed atoms. The crystals were relaxed once beforehand in VASP's r²SCAN+rVV10, and PET-MAD ranked their faces.", "check_against_measurements": {"summary": "The valence offsets were compared with published measurements on 103 pairs, whatever face was measured, and the conduction offsets on 40, many of them derived from measured gaps. They were 0.91 and 0.93 eV off (root mean square). Half of the valence offsets were within 0.38 eV, but 19 missed by over 1 eV, and the worst by 3.9 eV. Sorted afterwards, those with a face that is said to be made neutral by a partly filled plane, or with a warning of a field, did no better than predicting no change, and those with a gap of over 6 eV were about 1.2 eV off. The work and the dipole are unchecked. About a fifth of the library was added after this comparison: most of its magnets, ordered alloys and semimetals, every crystal of over 24 atoms, and those with Pr, Nd or a noble gas.", "properties": {"valence offset": {"bar": "missed, with a mean error in a change of 0.92 eV, against a bar of 0.35 and 1.76 for predicting no change", "least_change_taken_as_resolved": "0.95 eV"}, "conduction offset": {"bar": "missed, with a mean error in a change of 0.70 eV, against a bar of 0.35 and 1.42 for predicting no change", "least_change_taken_as_resolved": "0.95 eV"}}}, "known_limit": "Our DFT code often warns that a k-mesh, which is shifted off Γ, lacks the crystal's symmetry. For 107 bulk crystals with that warning, the HSE06 gaps were within 0.1 eV of VASP's. Its effect on the slabs is untested.", "no_result": "The band edges of bulk AgTe couldn't be calculated, so no DFT was run on the interface. The electrons did not reach self-consistency.", "run_times": ["r²SCAN+rVV10 potentials and edges of a bulk crystal in our DFT code, 2 runs (12 to 32 atoms): 6 to 20 s each on 16 vCPUs (AMD EPYC).", "HSE06 band edges of a bulk crystal in our DFT code (32 atoms): 47 s on 60 vCPUs (Intel Xeon).", "HSE06 band edges of a bulk crystal in our DFT code (12 atoms): 11 s on 16 vCPUs (AMD EPYC).", "structure search with the learned potential PET-MAD and D3 (248 atoms): 889 s on 16 vCPUs (AMD EPYC)."]}